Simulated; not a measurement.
{"series": "W at the Σ7 (321)[-111] symmetric tilt boundary of fcc metals", "what_changes": "the host", "about": "These values are gathered from the members' own records, and the series may have further members that aren't given here. A pair of members is compared in the methods that have both. The methods disagree on it if two put it in opposite orders, each by more than any stated margin, and it's otherwise too close to tell if one is within that margin. Signs are counted likewise. A percentage is null where the mean size is within the margin. Agreement between methods doesn't show that they're right.", "quantities": [{"quantity": "segregation energy, in eV: the guest's lowest form at the boundary less its lowest in the bulk, so negative where it's bound", "methods_and_checks": ["r²SCAN relaxations, from a learned potential's search, with the other methods as single points on those structures, scaled to their own lattices. They're at 0 K, with one guest in a small periodic cell. In our tests on 14 cases in metals, twice the area moved the lowest segregation energy by 0.04 eV on average (6% of the mean size, and at most 0.20 eV), and the change in the work of separation by 0.05 eV on average (5% of the mean size, and at most 0.39 eV). Harder searches on other potentials found a form over 0.05 eV lower, in the bulk or at the boundary, in none of 40 random cases, and on the faces in 1 of 40. This sort missed its lab check, of segregation energies in metals. Differences between guests' enthalpies in one metal were off by 0.43 eV, or 139% of their measured size. The median of three of our higher-energy boundaries stood for a polycrystal. Ours is the lowest site's energy at 0 K, while a measurement is made hot, and averages over many sites."], "members": [{"member": "Cu", "r²SCAN": -0.53, "PBEsol": -0.54, "RPBE": -0.34}, {"member": "Rh", "r²SCAN": -0.01, "PBEsol": -0.01, "RPBE": -0.02}, {"member": "Ir", "r²SCAN": -0.01, "PBEsol": 0.0, "RPBE": -0.01}], "agreement": {"margin": 0.05, "all methods": {"on_each_member's_sign": {"agree": 1, "disagree": 0, "too_close_to_tell": 2}, "on_each_pair's_order": {"agree": 2, "disagree": 0, "too_close_to_tell": 1}}, "PBEsol against r²SCAN": {"on_each_member's_sign": {"agree": 1, "disagree": 0, "too_close_to_tell": 2}, "on_each_pair's_order": {"agree": 2, "disagree": 0, "too_close_to_tell": 1}, "mean_difference": 0.0, "mean_absolute_difference_as_percent_of_the_mean_size": 3.6, "mean_absolute_difference_in_changes_between_members_as_percent_of_their_mean_size": 3.8}, "RPBE against r²SCAN": {"on_each_member's_sign": {"agree": 1, "disagree": 0, "too_close_to_tell": 2}, "on_each_pair's_order": {"agree": 2, "disagree": 0, "too_close_to_tell": 1}, "mean_difference": 0.06, "mean_absolute_difference_as_percent_of_the_mean_size": 36.4, "mean_absolute_difference_in_changes_between_members_as_percent_of_their_mean_size": 38.5}}}, {"quantity": "change in the ideal work of separation, in eV for each guest, when the boundary is parted into two free faces, with the guest in its lowest form on or just under either face", "methods_and_checks": ["r²SCAN relaxations, from a learned potential's search, with the other methods as single points on those structures, scaled to their own lattices. They're at 0 K, with one guest in a small periodic cell. In our tests on 14 cases in metals, twice the area moved the lowest segregation energy by 0.04 eV on average (6% of the mean size, and at most 0.20 eV), and the change in the work of separation by 0.05 eV on average (5% of the mean size, and at most 0.39 eV). Harder searches on other potentials found a form over 0.05 eV lower, in the bulk or at the boundary, in none of 40 random cases, and on the faces in 1 of 40. This sort passed its lab check, of the sign of a guest's effect on cohesion in metals. Most of those measurements are loose, and the size of the change is unchecked."], "members": [{"member": "Cu", "r²SCAN": 0.05, "PBEsol": 0.07, "RPBE": -0.08}, {"member": "Rh", "note": "In r²SCAN, on the faces, the cell without the guest is magnetic, which may be an artefact.", "r²SCAN": -0.27, "PBEsol": -0.28, "RPBE": -0.26}, {"member": "Ir", "r²SCAN": -0.26, "PBEsol": -0.27, "RPBE": -0.25}], "agreement": {"margin": 0.05, "all methods": {"on_each_member's_sign": {"agree": 2, "disagree": 1}, "on_each_pair's_order": {"agree": 2, "disagree": 0, "too_close_to_tell": 1}}, "PBEsol against r²SCAN": {"on_each_member's_sign": {"agree": 2, "disagree": 0, "too_close_to_tell": 1}, "on_each_pair's_order": {"agree": 2, "disagree": 0, "too_close_to_tell": 1}, "mean_difference": 0.0, "mean_absolute_difference_as_percent_of_the_mean_size": 6.9, "mean_absolute_difference_in_changes_between_members_as_percent_of_their_mean_size": 9.4}, "RPBE against r²SCAN": {"on_each_member's_sign": {"agree": 2, "disagree": 0, "too_close_to_tell": 1}, "on_each_pair's_order": {"agree": 2, "disagree": 0, "too_close_to_tell": 1}, "mean_difference": -0.0367, "mean_absolute_difference_as_percent_of_the_mean_size": 25.9, "mean_absolute_difference_in_changes_between_members_as_percent_of_their_mean_size": 43.8}}}]}